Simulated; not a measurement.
{"material": "R32 Ni₃S₂(10-11) on P-62m CaAgP(10-10)", "family": "metals on semiconductors and insulators", "design": {"substrate": "CaAgP", "film": "Ni3S2", "fit": 1}, "method": "One abrupt interface between two stoichiometric slabs in vacuum, at 0 K, with the film strained to the substrate. Indices are on the axes of each space group's standard setting. Each crystal was relaxed beforehand in r²SCAN+rVV10 in VASP. The learned potential PET-MAD ranked its faces and endings, and with D3 chose the arrangement, and but for magnetic metals and some other magnets set the film's thinning and inner displacements and each slab's far face, which DFT holds as they are. r²SCAN+rVV10 in our DFT code (PAW, 480 eV, dipole correction) relaxed up to 6 Å on each side of the interface, and the same atoms of each slab alone, for up to three pairs of endings. The values are those of the pair whose joined cell has the lowest energy in that DFT, once their unlike far faces are allowed for. The joined cells have the same atoms, and what one far face costs more than another is taken from single points of the same method, on slabs as wide as one repeat of the ending, which have those far faces, as the potential relaxed them, under the same top. Band edges are those of the unstrained bulk crystals in HSE06, plus any spin–orbit shift, lined up by the atoms' potentials in each slab's middle, and followed to the interface along any field there. The spin–orbit shifts of CaAgP are HSE06's own, on that build. They're how far the whole zone's edges move, against the mean potential, when the coupling is turned on.", "check_against_measurements": {"summary": "The barriers were compared with published measurements on 249 pairs, whatever face was measured and with a pair's two barriers related by its measured gap, and were 0.45 eV off for electrons and 0.53 for holes (root mean square), with the largest misses on wide gaps. Their differences between two substrates under one metal beat predicting none, though for electrons only narrowly without the gaps of over 5 eV, but those between two metals on one substrate didn't: they were 0.44 eV off against 0.38, though 70% of those measured at 0.2 eV or more had the right sign. The works were compared with those of 62 pairs, mostly from liquid drops on ceramics or glass and then raised by 28% (the median by which the solid metals' calculated surface energies exceed their liquids' measured surface tensions), and were 0.76 J/m² too high on average, most of all on nitrides, SiC and diamond, and their differences were worse than predicting none (1.04 against 0.54 J/m²). The dipole is unchecked. Where two metals' barriers were calculated to differ by 0.65 eV or more, the measured difference was typically a third of that, so a ranking of metals is the calculation's, and may not hold in real contacts. The 25 electron barriers that were calculated at 0.6 eV or less, with 1.5 eV or more for holes, were 0.5 eV too low on average. About a fifth of the library was added after this comparison: most of its magnets, ordered alloys and semimetals, every crystal of over 24 atoms, and those with Pr, Nd or a noble gas. Eleven electron barriers with those metals, seven of them Cr's, were then 0.77 eV off, or 0.43 without Cr on BN, which was 2.2 eV too low. Three more were stopped unfinished.", "properties": {"electron barrier": {"bar": "missed, with an error in a change of substrate of 0.63 eV, against a bar of 0.40 and 1.31 for predicting no change", "least_change_taken_as_resolved": "0.65 eV"}, "hole barrier": {"bar": "missed, with an error in a change of substrate of 0.80 eV, against a bar of 0.40 and 1.71 for predicting no change", "least_change_taken_as_resolved": "0.8 eV"}}, "failed": {"a barrier's change between two metals on one substrate": "an error of 0.44 eV, against a bar of 0.40 and 0.38 for predicting no change", "work of separation": "an error in a change of 1.04 J/m², against a bar of 0.45 and 0.54 for predicting no change"}}, "known_limit": "Against measurements of liquid metals on crystals with a gap, this method's works of separation did worse than predicting no change. They are those of ideal, clean faces, and can be many times the measured ones, above all on diamond, SiC and nitrides.", "warnings": ["Nothing tests how far the two crystals would react in time, or whether this interface could be grown. Other faces, endings or oxygen contents can give very different values."], "caution": "Some of these results are doubtful; see the notes after them.", "substrate": {"formula": "CaAgP", "space_group": "P-62m", "lattice_lengths_A": [7.004, 7.004, 4.173], "face": "(10-10)", "cells_in_the_ending": 1, "outer_planes_before_relaxing": "CaAgP, Ag at 1.5 Å, P at 2.0 Å, Ca at 2.5 Å", "on_the_relaxed_bare_face": "each element's outermost atom lies at a depth of 0.0 Å for Ca, 0.0 Å for P and 0.2 Å for Ag", "hse06_gap_eV": 0.14, "r2scan_rvv10_gap_without_spin_orbit_coupling_eV": 0.08, "spin_orbit_coupling_included": true, "bare_ionisation_energy_eV": 3.31, "bare_electron_affinity_eV": 3.17}, "film": {"formula": "Ni3S2", "space_group": "R32", "lattice_lengths_A": [5.659, 5.659, 7.032], "face": "(10-11)", "cells_in_the_ending": 1, "outer_planes_before_relaxing": "NiS, Ni at 1.0 Å, NiS at 2.0 Å", "on_the_relaxed_bare_face": "each element's outermost atom lies at a depth of 0.0 Å for S and 0.1 Å for Ni", "note": "The lattice lengths are the unstrained crystal's, and the bare levels the strained film's.", "bare_work_function_eV": 4.68}, "fit": "5 cells of Ni₃S₂(10-11) on 3 of CaAgP(10-10), in 87.7 Å² and 183 atoms; the film is strained by +4.8% and +3.5% in the plane and −4.0% along its normal", "values": {"electron_barrier_eV": 0.3, "hole_barrier_eV": -0.16, "work_of_separation_J_per_m2": 1.54, "shortest_distance_across_A": 2.24, "interface_dipole_eV": 1.21}, "standard_errors": {"electron_barrier_eV": 0.2, "hole_barrier_eV": 0.2, "interface_dipole_eV": 0.2}, "definitions": {"electron_barrier_eV": "The substrate's conduction edge less the Fermi level.", "hole_barrier_eV": "The Fermi level less the substrate's valence edge.", "work_of_separation_J_per_m2": "The energy to part the interface into two relaxed slabs, with the film still strained.", "shortest_distance_across_A": "The shortest distance between an atom of the substrate and one of the film.", "interface_dipole_eV": "How far joining raises the film's levels against the substrate's, from where a common vacuum level puts them.", "standard_errors": "Rough allowances for tied endings, a field in a slab, charge in r²SCAN's bands or a semimetal's gap on the k-mesh. They aren't statistical, and leave out the method's own error."}, "search": ["the learned potential PET-MAD, with D3's dispersion, relaxed 48 placings of 3 pairs of endings, and has a work of separation of 1.64 J/m² for this one", "CaAgP ends, before relaxing and in one cell of its face, in CaAgP, Ag at 1.5 Å, P at 2.0 Å, Ca at 2.5 Å", "Ni₃S₂ ends, before relaxing and in one cell of its face, in NiS, Ni at 1.0 Å, NiS at 2.0 Å", "Ni₃S₂ is chiral, and the search may have laid it in either hand"], "other_endings": ["in the same DFT with CaAgP ending in Ag, P at 0.5 Å, Ca at 1.0 Å, Ca at 2.0 Å, which ranks 0.14 J/m² behind: electron barrier 0.34 eV, hole barrier −0.20 eV and work of separation 1.54 J/m², with Ni–P nearest across (its joined cell's furthest atom, of Ni, moved 0.65 Å; less sure, for charge in r²SCAN's own bands and a negative barrier)", "in the same DFT with CaAgP ending in Ca, P at 0.5 Å, Ag at 1.0 Å, CaAgP at 2.5 Å, which ranks 0.19 J/m² behind: electron barrier 0.36 eV, hole barrier −0.22 eV, dipole +1.91 eV and work of separation 1.39 J/m², with a bare ionisation energy of 2.54 eV for CaAgP and Ni–P nearest across (its joined cell's furthest atom, of Ni, moved 0.53 Å; less sure, for charge in r²SCAN's own bands and a negative barrier)"], "bonding": "shortest distance across 2.24 Å (Ni–P, the film's atom first); contacts within 1.17 times their covalent radii and 0.7 Å of both atoms' shortest: Ni–P 3.4 per nm² at 2.24–2.36 Å, S–Ag 2.3 per nm² at 2.53–2.60 Å, Ni–Ag 2.3 per nm² at 2.69–2.78 Å, Ni–Ca 6.8 per nm² at 2.70–3.36 Å, S–Ca 5.7 per nm² at 2.87–3.19 Å", "structure": {"cell_A": [[4.173, 0.0, 0.0], [0.0, 21.012, 0.0], [0.0, 0.0, 48.0]], "symbols": "Ag P Ca Ca P Ag Ca Ag P Ag P Ca Ca P Ag Ca Ag P Ag P Ca Ca P Ag Ca Ag P Ag P Ca Ca P Ag Ca Ag P Ag P Ca Ca P Ag Ca Ag P Ag P Ca Ca P Ag Ca Ag P Ag P Ca Ca P Ag Ca Ag P Ag P Ca Ca P Ag Ca Ag P Ag P Ca Ca P Ag Ca Ag P Ag P Ca Ca P Ag Ca Ag P Ag P Ca Ca P Ag Ca Ag P Ag P Ca Ca P Ag Ca Ag P Ni S Ni S Ni Ni S Ni S Ni Ni S Ni S Ni Ni S Ni S Ni Ni S Ni S Ni Ni S Ni S Ni Ni S Ni S Ni Ni S Ni S Ni Ni S Ni S Ni Ni S Ni S Ni Ni S Ni S Ni Ni S Ni S Ni Ni S Ni S Ni Ni S Ni S Ni Ni S Ni S Ni", "substrate_atoms": 108, "positions_from_the_learned_potential_A": [[2.09, 1.21, 6.9], [2.09, 3.64, 7.17], [0.0, 5.49, 7.43], [4.17, 2.21, 8.71], [2.09, 6.98, 9.11], [2.08, 4.42, 9.66], [4.17, 6.4, 11.13], [2.09, 1.75, 11.16], [0.0, 3.53, 11.23], [2.09, 4.38, 12.67], [2.09, 0.0, 13.17], [0.0, 2.06, 13.65], [0.0, 5.56, 14.71], [2.09, 3.5, 15.19], [2.09, 0.88, 15.69], [0.0, 2.89, 17.22], [2.09, 5.25, 17.22], [0.0, 7.0, 17.22], [2.09, 0.88, 18.74], [2.09, 3.5, 19.24], [0.0, 5.56, 19.72], [0.0, 2.06, 20.78], [2.09, 7.0, 21.26], [2.09, 4.38, 21.76], [0.0, 6.39, 23.28], [2.09, 1.74, 23.28], [0.0, 3.5, 23.28], [2.08, 4.36, 24.74], [2.07, 21.0, 25.28], [4.15, 2.01, 25.82], [0.01, 5.51, 26.69], [2.09, 3.51, 27.23], [2.02, 0.98, 27.93], [0.03, 3.13, 29.29], [2.05, 5.36, 29.03], [4.07, 0.28, 29.24], [2.09, 8.21, 6.9], [2.09, 10.65, 7.17], [0.0, 12.49, 7.43], [4.17, 9.22, 8.71], [2.09, 13.98, 9.11], [2.08, 11.42, 9.66], [4.17, 13.41, 11.13], [2.09, 8.76, 11.16], [0.0, 10.53, 11.23], [2.09, 11.39, 12.67], [2.09, 7.0, 13.17], [0.0, 9.06, 13.65], [0.0, 12.56, 14.71], [2.09, 10.51, 15.19], [2.09, 7.88, 15.69], [0.0, 9.89, 17.22], [2.09, 12.25, 17.22], [0.0, 14.01, 17.22], [2.09, 7.88, 18.74], [2.09, 10.51, 19.24], [0.0, 12.56, 19.72], [0.0, 9.06, 20.78], [2.09, 14.01, 21.26], [2.09, 11.39, 21.76], [0.0, 13.4, 23.28], [2.09, 8.75, 23.28], [0.0, 10.51, 23.28], [2.09, 11.36, 24.79], [2.1, 7.01, 25.25], [0.05, 9.04, 25.79], [0.01, 12.51, 26.76], [2.16, 10.41, 27.38], [2.24, 7.85, 27.79], [0.31, 9.64, 29.52], [2.06, 12.36, 29.02], [4.14, 6.73, 29.27], [2.09, 15.22, 6.9], [2.09, 17.65, 7.17], [0.0, 19.5, 7.43], [4.17, 16.22, 8.71], [2.09, 20.99, 9.11], [2.08, 18.43, 9.66], [4.17, 20.41, 11.13], [2.09, 15.76, 11.16], [0.0, 17.54, 11.23], [2.09, 18.39, 12.67], [2.09, 14.01, 13.17], [0.0, 16.07, 13.65], [0.0, 19.57, 14.71], [2.09, 17.51, 15.19], [2.09, 14.89, 15.69], [0.0, 16.9, 17.22], [2.09, 19.25, 17.22], [0.0, 21.01, 17.22], [2.09, 14.89, 18.74], [2.09, 17.51, 19.24], [0.0, 19.57, 19.72], [0.0, 16.07, 20.78], [2.09, 21.01, 21.26], [2.09, 18.39, 21.76], [0.0, 20.4, 23.28], [2.09, 15.75, 23.28], [0.0, 17.51, 23.28], [2.07, 18.39, 24.83], [2.08, 14.0, 25.26], [4.17, 16.06, 25.83], [4.15, 19.63, 26.87], [2.09, 17.54, 27.39], [2.09, 14.91, 27.82], [0.08, 16.8, 29.41], [2.08, 19.4, 29.17], [4.14, 13.98, 29.15], [2.21, 13.34, 40.97], [0.15, 14.14, 41.1], [0.18, 16.3, 40.17], [2.32, 16.28, 39.21], [3.4, 14.26, 39.1], [2.26, 13.1, 37.27], [0.23, 14.14, 37.18], [0.19, 16.25, 36.28], [2.28, 16.17, 35.4], [3.32, 14.16, 35.29], [2.21, 13.13, 33.38], [0.12, 14.12, 33.3], [0.09, 16.21, 32.38], [2.22, 16.23, 31.45], [3.3, 14.12, 31.28], [2.21, 17.54, 40.97], [0.15, 18.34, 41.1], [0.18, 20.5, 40.17], [2.32, 20.49, 39.21], [3.4, 18.46, 39.1], [2.26, 17.3, 37.27], [0.23, 18.34, 37.18], [0.19, 20.45, 36.28], [2.29, 20.41, 35.38], [3.29, 18.35, 35.3], [2.13, 17.16, 33.5], [0.14, 18.21, 33.38], [0.12, 20.28, 32.49], [2.21, 20.28, 31.63], [3.04, 18.31, 31.58], [2.21, 0.73, 40.97], [0.15, 1.53, 41.1], [0.18, 3.69, 40.17], [2.32, 3.68, 39.21], [3.4, 1.65, 39.1], [2.26, 0.5, 37.27], [0.23, 1.53, 37.18], [0.19, 3.64, 36.28], [2.31, 3.65, 35.29], [3.32, 1.57, 35.28], [2.18, 0.43, 33.45], [0.11, 1.42, 33.31], [0.14, 3.47, 32.23], [2.23, 3.29, 31.35], [3.29, 1.19, 31.28], [2.21, 4.93, 40.97], [0.15, 5.73, 41.1], [0.18, 7.9, 40.17], [2.32, 7.88, 39.21], [3.4, 5.85, 39.1], [2.26, 4.7, 37.27], [0.23, 5.73, 37.18], [0.19, 7.84, 36.28], [2.29, 7.74, 35.42], [3.31, 5.71, 35.23], [2.25, 4.61, 33.2], [0.14, 5.58, 33.2], [0.08, 8.02, 32.43], [2.2, 8.03, 31.55], [3.43, 6.05, 31.28], [2.21, 9.13, 40.97], [0.15, 9.94, 41.1], [0.18, 12.1, 40.17], [2.32, 12.08, 39.21], [3.4, 10.05, 39.1], [2.26, 8.9, 37.27], [0.23, 9.93, 37.18], [0.19, 12.04, 36.28], [2.29, 12.06, 35.34], [3.29, 9.99, 35.32], [2.09, 8.83, 33.6], [0.17, 9.97, 33.44], [0.14, 12.04, 32.4], [2.21, 12.04, 31.52], [2.99, 10.08, 31.74]], "relaxed_positions_A": [[2.09, 1.21, 6.9], [2.09, 3.64, 7.17], [0.0, 5.49, 7.43], [4.17, 2.21, 8.71], [2.09, 6.98, 9.11], [2.08, 4.42, 9.66], [4.17, 6.4, 11.13], [2.09, 1.75, 11.16], [0.0, 3.53, 11.23], [2.09, 4.38, 12.67], [2.09, 0.0, 13.17], [0.0, 2.06, 13.65], [0.0, 5.56, 14.71], [2.09, 3.5, 15.19], [2.09, 0.88, 15.69], [0.0, 2.89, 17.22], [2.09, 5.25, 17.22], [0.0, 7.0, 17.22], [2.09, 0.88, 18.74], [2.09, 3.5, 19.24], [0.0, 5.56, 19.72], [0.0, 2.06, 20.78], [2.09, 7.0, 21.26], [2.09, 4.38, 21.76], [0.0, 6.39, 23.28], [2.09, 1.74, 23.28], [0.0, 3.5, 23.28], [2.09, 4.36, 24.75], [2.07, 21.01, 25.3], [4.16, 2.03, 25.8], [0.02, 5.52, 26.71], [2.1, 3.5, 27.26], [2.01, 0.96, 27.89], [0.04, 3.15, 29.32], [2.05, 5.36, 29.04], [4.07, 0.3, 29.29], [2.09, 8.21, 6.9], [2.09, 10.65, 7.17], [0.0, 12.49, 7.43], [4.17, 9.22, 8.71], [2.09, 13.98, 9.11], [2.08, 11.42, 9.66], [4.17, 13.41, 11.13], [2.09, 8.76, 11.16], [0.0, 10.53, 11.23], [2.09, 11.39, 12.67], [2.09, 7.0, 13.17], [0.0, 9.06, 13.65], [0.0, 12.56, 14.71], [2.09, 10.51, 15.19], [2.09, 7.88, 15.69], [0.0, 9.89, 17.22], [2.09, 12.25, 17.22], [0.0, 14.01, 17.22], [2.09, 7.88, 18.74], [2.09, 10.51, 19.24], [0.0, 12.56, 19.72], [0.0, 9.06, 20.78], [2.09, 14.01, 21.26], [2.09, 11.39, 21.76], [0.0, 13.4, 23.28], [2.09, 8.75, 23.28], [0.0, 10.51, 23.28], [2.1, 11.37, 24.79], [2.11, 7.01, 25.27], [0.07, 9.06, 25.79], [0.02, 12.52, 26.79], [2.18, 10.42, 27.39], [2.28, 7.87, 27.8], [0.33, 9.68, 29.54], [2.06, 12.38, 29.03], [4.15, 6.72, 29.32], [2.09, 15.22, 6.9], [2.09, 17.65, 7.17], [0.0, 19.5, 7.43], [4.17, 16.22, 8.71], [2.09, 20.99, 9.11], [2.08, 18.43, 9.66], [4.17, 20.41, 11.13], [2.09, 15.76, 11.16], [0.0, 17.54, 11.23], [2.09, 18.39, 12.67], [2.09, 14.01, 13.17], [0.0, 16.07, 13.65], [0.0, 19.57, 14.71], [2.09, 17.51, 15.19], [2.09, 14.89, 15.69], [0.0, 16.9, 17.22], [2.09, 19.25, 17.22], [0.0, 21.01, 17.22], [2.09, 14.89, 18.74], [2.09, 17.51, 19.24], [0.0, 19.57, 19.72], [0.0, 16.07, 20.78], [2.09, 21.01, 21.26], [2.09, 18.39, 21.76], [0.0, 20.4, 23.28], [2.09, 15.75, 23.28], [0.0, 17.51, 23.28], [2.09, 18.4, 24.83], [2.09, 14.01, 25.28], [4.18, 16.08, 25.81], [4.17, 19.63, 26.9], [2.11, 17.53, 27.4], [2.12, 14.92, 27.8], [0.1, 16.81, 29.43], [2.15, 19.4, 29.18], [4.14, 13.99, 29.2], [2.18, 13.32, 41.02], [0.12, 14.12, 41.14], [0.15, 16.28, 40.21], [2.29, 16.26, 39.26], [3.37, 14.24, 39.14], [2.23, 13.08, 37.31], [0.2, 14.12, 37.22], [0.16, 16.23, 36.32], [2.26, 16.18, 35.42], [3.29, 14.16, 35.32], [2.17, 13.11, 33.42], [0.08, 14.11, 33.32], [0.08, 16.21, 32.4], [2.22, 16.23, 31.47], [3.27, 14.11, 31.31], [2.18, 17.52, 41.02], [0.12, 18.32, 41.14], [0.15, 20.48, 40.21], [2.29, 20.47, 39.26], [3.37, 18.44, 39.14], [2.23, 17.28, 37.31], [0.2, 18.32, 37.22], [0.16, 20.43, 36.32], [2.26, 20.4, 35.4], [3.27, 18.35, 35.33], [2.1, 17.17, 33.5], [0.11, 18.22, 33.4], [0.11, 20.29, 32.5], [2.17, 20.3, 31.62], [3.04, 18.33, 31.59], [2.18, 0.71, 41.02], [0.12, 1.51, 41.14], [0.15, 3.67, 40.21], [2.29, 3.66, 39.26], [3.37, 1.63, 39.14], [2.23, 0.47, 37.31], [0.2, 1.51, 37.22], [0.16, 3.62, 36.32], [2.28, 3.64, 35.33], [3.29, 1.57, 35.32], [2.16, 0.42, 33.47], [0.08, 1.42, 33.34], [0.13, 3.49, 32.28], [2.24, 3.35, 31.39], [3.26, 1.22, 31.31], [2.18, 4.91, 41.02], [0.12, 5.71, 41.14], [0.15, 7.88, 40.21], [2.29, 7.86, 39.26], [3.37, 5.83, 39.14], [2.23, 4.68, 37.31], [0.2, 5.71, 37.22], [0.16, 7.82, 36.32], [2.27, 7.74, 35.43], [3.3, 5.71, 35.27], [2.21, 4.62, 33.24], [0.11, 5.6, 33.23], [0.05, 7.99, 32.43], [2.17, 8.03, 31.55], [3.35, 6.04, 31.3], [2.18, 9.11, 41.02], [0.12, 9.92, 41.14], [0.15, 12.08, 40.21], [2.29, 12.06, 39.26], [3.37, 10.03, 39.14], [2.23, 8.88, 37.31], [0.2, 9.91, 37.22], [0.16, 12.02, 36.32], [2.26, 12.04, 35.37], [3.27, 9.98, 35.36], [2.06, 8.83, 33.59], [0.14, 9.95, 33.46], [0.12, 12.01, 32.43], [2.19, 12.04, 31.53], [2.97, 10.07, 31.73]], "largest_force_eV_per_A": 0.018}, "notes_on_the_results": {"warnings": ["The Fermi level has reached r²SCAN's own valence band, whose carriers hold it back, so the barriers are less sure. The edges are read just behind the relaxed atoms.", "A negative barrier's size isn't reliable, since the edges were corrected after the charge had settled, and the k-mesh misses the band's extremum. It means that there is little or no barrier, and that the other is about the gap.", "The comparison with measurements ranked the pairs of endings by their works of separation less the learned potential's costs of cutting their faces, and wasn't repeated with this ranking.", "The comparison with measurements had no search of the whole zone, and took every spin–orbit shift from r²SCAN, so it doesn't test how the edges of CaAgP are found here."]}, "run_times": ["structure search with the learned potential PET-MAD and D3 (183 atoms): 232 s on 16 vCPUs (Intel Xeon).", "r²SCAN+rVV10 potentials and edges of a bulk crystal in our DFT code (9 atoms): 7 s on 16 vCPUs (AMD EPYC).", "HSE06 band edges of a bulk crystal in our DFT code (9 atoms): 9 s on 16 vCPUs (AMD EPYC).", "r²SCAN+rVV10 relaxation of a slab in our DFT code, 7 runs (75 to 183 atoms): 85 to 1,065 s each on 16 vCPUs (AMD EPYC, Intel Xeon).", "r²SCAN+rVV10 single point of a slab in our DFT code, 3 runs (183 atoms): 372 to 589 s each on 60 vCPUs (AMD EPYC).", "r²SCAN+rVV10 single point of a slab in our DFT code, 4 runs (75 to 108 atoms): 137 to 280 s each on 16 vCPUs (AMD EPYC).", "r²SCAN+rVV10 single points of two or three slabs that differ in their far faces, for the ranking, in our DFT code, 2 runs (36 to 45 atoms): 329 to 504 s each on 16 vCPUs (Intel Xeon).", "HSE06 band edges of CaAgP, at listed points and over the zone, in our DFT code (9 atoms): 17 s on 16 vCPUs (Intel Xeon).", "HSE06 band edges of CaAgP over the zone, without and with spin–orbit coupling, each started from r²SCAN, in our DFT code (9 atoms): 111 s on 16 vCPUs (Intel Xeon)."]}